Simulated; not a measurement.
{"material": "amorphous Si₆₃Al₂₈La₉ oxide", "family": "silicate, aluminate and oxynitride glasses", "design": {"Al": 28, "Mg": 0, "Sr": 0, "La": 9, "Y": 0, "Sc": 0, "Ta": 0, "Ti": 0, "nitrogen": 0}, "nominal_atomic_percent": {"Si": 22.38, "Al": 9.95, "La": 3.2, "O": 64.48}, "method": "One small cell of this glass, which a learned potential quenched from the melt. r²SCAN in the DFT code relaxed the atoms without spin, in a cell whose volume the potential had set, and HSE06 was run on the result. A gap lies between a cell's highest filled and lowest empty levels at Γ, so tail and defect states count. The formation energy is from the elements' crystals and O₂ and N₂ molecules, with no correction. The quench is many orders of magnitude faster than any real melt's, and the glass has no hydrogen or pores, so a deposited film may be denser or lighter. This composition may crystallise or unmix when it is really melted.", "check_against_measurements": "None of these values has been checked against measurements.", "atoms_in_the_cell": {"Al": 8, "La": 2, "O": 51, "Si": 18}, "shows_crystalline_order": false, "formation_energy_ev_per_atom": -3.021, "r2scan_gap_ev": 4.843, "hse06_gap_ev": 5.933, "relaxation": {"converged": true, "steps": 8, "energy_change_ev": -0.1, "largest_force_left_ev_per_angstrom": 0.018}, "structure_from_the_learned_potential": {"cubic_cell_side_angstrom": 10.441, "positions_angstrom": {"Al": [[8.965, 7.226, 0.572], [2.038, 3.089, 0.189], [9.767, 3.883, 3.445], [4.962, 5.328, 7.759], [3.014, 7.128, 3.377], [2.483, 3.778, 3.232], [8.918, 10.366, 1.745], [7.898, 8.25, 4.945]], "La": [[0.708, 10.038, 4.962], [8.181, 5.188, 6.378]], "O": [[10.134, 5.499, 4.073], [9.082, 0.631, 10.368], [2.363, 0.502, 2.99], [4.337, 6.094, 9.161], [0.034, 1.947, 8.558], [6.972, 6.875, 4.416], [4.612, 8.454, 10.129], [6.487, 4.314, 7.989], [8.924, 8.75, 1.269], [4.227, 0.278, 8.865], [0.891, 1.692, 0.602], [3.618, 4.617, 6.97], [10.136, 1.241, 6.009], [7.456, 0.494, 2.432], [5.183, 2.62, 9.4], [1.433, 7.552, 4.023], [9.236, 3.801, 1.816], [0.833, 2.895, 3.356], [2.674, 2.452, 9.213], [4.063, 2.089, 6.954], [3.318, 3.402, 4.646], [7.453, 3.605, 10.356], [6.045, 4.517, 4.885], [2.53, 8.038, 8.54], [10.357, 0.571, 2.598], [9.651, 3.781, 6.989], [8.368, 3.567, 4.438], [4.163, 0.209, 1.043], [0.193, 6.716, 1.775], [2.504, 6.995, 0.445], [4.276, 6.476, 4.279], [2.387, 5.496, 2.574], [6.67, 3.935, 2.391], [4.989, 10.412, 3.511], [9.436, 8.124, 4.033], [5.704, 6.392, 6.578], [1.021, 10.059, 9.359], [7.475, 1.767, 8.533], [2.078, 9.998, 6.755], [6.506, 10.31, 10.131], [8.36, 7.69, 6.614], [8.341, 9.717, 8.275], [6.347, 1.951, 4.288], [7.233, 9.828, 4.805], [2.624, 2.739, 1.818], [1.286, 4.638, 0.281], [0.146, 8.537, 7.438], [7.931, 5.941, 1.042], [9.067, 7.304, 9.242], [1.614, 2.912, 6.552], [3.414, 8.567, 2.548]], "Si": [[1.548, 9.199, 8.025], [3.514, 7.365, 9.642], [3.763, 10.118, 2.531], [6.545, 0.41, 3.754], [6.818, 3.432, 3.928], [7.83, 4.366, 1.283], [0.192, 0.928, 9.747], [1.57, 5.925, 1.157], [7.774, 0.372, 9.293], [1.237, 1.56, 2.311], [5.64, 6.133, 4.983], [4.891, 10.026, 10.173], [9.061, 8.287, 7.97], [0.12, 2.459, 6.98], [0.011, 6.97, 3.496], [6.671, 3.1, 9.067], [3.149, 3.278, 6.247], [4.003, 1.859, 8.561]]}}, "structure_relaxed_by_dft": {"cubic_cell_side_angstrom": 10.441, "positions_angstrom": {"Al": [[8.917, 7.245, 0.549], [2.048, 3.104, 0.159], [9.771, 3.866, 3.45], [4.942, 5.327, 7.772], [3.039, 7.124, 3.393], [2.485, 3.781, 3.21], [8.904, 10.382, 1.743], [7.895, 8.233, 4.929]], "La": [[0.701, 10.024, 5.012], [8.172, 5.183, 6.429]], "O": [[10.189, 5.473, 4.055], [9.077, 0.636, 10.366], [2.374, 0.498, 2.949], [4.289, 6.06, 9.19], [0.042, 1.876, 8.512], [6.963, 6.856, 4.441], [4.625, 8.438, 10.123], [6.48, 4.326, 8.023], [8.881, 8.758, 1.273], [4.208, 0.256, 8.858], [0.895, 1.711, 0.578], [3.618, 4.596, 6.974], [10.097, 1.269, 5.955], [7.454, 0.55, 2.422], [5.15, 2.609, 9.372], [1.453, 7.553, 4.014], [9.222, 3.783, 1.827], [0.846, 2.886, 3.327], [2.661, 2.438, 9.181], [4.027, 2.058, 6.928], [3.312, 3.408, 4.631], [7.395, 3.58, 10.399], [6.056, 4.511, 4.945], [2.557, 8.05, 8.516], [10.355, 0.577, 2.572], [9.638, 3.768, 7.044], [8.382, 3.602, 4.47], [4.214, 0.186, 1.042], [0.186, 6.704, 1.76], [2.478, 7.039, 0.438], [4.268, 6.438, 4.316], [2.409, 5.506, 2.549], [6.677, 3.965, 2.44], [5.005, 0.002, 3.527], [9.45, 8.085, 4.042], [5.7, 6.399, 6.614], [1.013, 10.019, 9.411], [7.473, 1.785, 8.534], [2.054, 10.075, 6.815], [6.514, 10.29, 10.1], [8.374, 7.705, 6.603], [8.373, 9.74, 8.256], [6.374, 1.962, 4.326], [7.266, 9.824, 4.766], [2.643, 2.744, 1.788], [1.304, 4.66, 0.259], [0.162, 8.554, 7.433], [7.924, 5.938, 1.036], [9.053, 7.315, 9.224], [1.587, 2.919, 6.519], [3.477, 8.568, 2.589]], "Si": [[1.549, 9.215, 8.05], [3.51, 7.365, 9.64], [3.792, 10.126, 2.53], [6.562, 0.44, 3.758], [6.834, 3.45, 3.971], [7.812, 4.362, 1.307], [0.187, 0.915, 9.744], [1.566, 5.941, 1.152], [7.78, 0.384, 9.27], [1.241, 1.55, 2.285], [5.638, 6.126, 5.022], [4.9, 10.017, 10.152], [9.073, 8.299, 7.949], [0.106, 2.448, 6.957], [0.038, 6.953, 3.498], [6.65, 3.1, 9.079], [3.14, 3.27, 6.237], [3.985, 1.832, 8.527]]}}, "run_times": ["a learned potential's quench at 7 K/ps in LAMMPS, 4 melts to a run, 4 runs (397 to 402 atoms): 3,815 to 3,900 s each on 4 vCPUs (AMD EPYC).", "a learned potential's quench of 6 small cells in LAMMPS (79 atoms): 196 s on 4 vCPUs (AMD EPYC).", "r²SCAN relaxation, 6 runs (79 to 81 atoms): 33 to 134 s each on 16 vCPUs (AMD EPYC, Intel Xeon).", "r²SCAN single point, 6 runs (79 to 81 atoms): 6 to 14 s each on 16 vCPUs (AMD EPYC, Intel Xeon).", "HSE06 single point, 6 runs (79 to 81 atoms): 11 to 35 s each on 16 vCPUs (AMD EPYC, Intel Xeon)."]}